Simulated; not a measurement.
{"series": "Wet etching by two HF, with 3 further water molecules: Si–OSiH₃, with OH or CH₃ on the centre", "what_changes": "the number of CH₃ groups on the centre", "about": "These values are gathered from the members' own records, and the series may have further members that aren't given here. A pair of members is compared in the methods that have both. The methods disagree on it if two put it in opposite orders, each by more than any stated margin, and it's otherwise too close to tell if one is within that margin. Signs are counted likewise. A percentage is null where the mean size is within the margin. Agreement between methods doesn't show that they're right.", "quantities": [{"quantity": "the free-energy barrier at 25 °C, in kJ/mol, as the largest rise from the separate reactants, their complex or an intermediate", "methods_and_checks": ["Each cluster is a free molecule, whose name gives the bond that breaks after a dash, or as atoms 1 and 2 of its SMILES, and one step's rate isn't a film's etch rate. The functionals' values are def2-TZVPD single points by PySCF 2.15.1, in SMD water unless another continuum is named, on B3LYP-D4's structures, which a learned potential proposed, and with B3LYP-D4's vibrations. Any CCSD(T) is Psi4 1.11's DLPNO, with MP2's correction to the basis limit and ωB97M-V's solvation. The separate reactants are the cluster alone, and the etchant with its waters, each at 1 mol/L but for water, which is pure. Every method's barrier is along the path whose top is the lowest found by ωB97M-V, though it may start from a minimum beside that path, and every method's highest free energy is on that same path, which needn't be the lowest by the other methods. These calculations missed their check against measurements. ωB97M-V's barriers are 13 kJ/mol (17%) off on average for molecules in water, and order 49 of 53 clearly different pairs rightly, but its differences are about as far off as the measured ones are large. Against films' etch rates it's 27 kJ/mol (30%) off for Si, Ge and their compounds, and 44 (54%) too low for metals' oxides. It orders only 24 of 35 clear pairs of films rightly, and wrongly makes nitride faster than silica in dilute HF, and Ge slower than Si in H₂O₂.", "The etchant's parts start together, and the cost of bringing them together from a dilute bath is left out."], "members": [{"member": "Si(OH)₃–OSiH₃", "note": "Associative. Its zero leaves out the coming together of HF and HF from a dilute bath, whose free energy is +4 kJ/mol by ωB97M-V at 1 mol/L, from three waters round each.", "ωB97M-V": 57.1, "PBE0-D3(BJ)": 60.8, "r²SCAN-D4": 51.8, "LC-ωPBE-D3(BJ)": 62.2, "CCSD(T)": 66.6, "ωB97M-V in C-PCM": 66.3}, {"member": "Si(CH₃)(OH)₂–OSiH₃", "note": "Associative. Its zero leaves out the coming together of HF and HF from a dilute bath, whose free energy is +4 kJ/mol by ωB97M-V at 1 mol/L, from three waters round each.", "ωB97M-V": 68.1, "PBE0-D3(BJ)": 72.2, "r²SCAN-D4": 66.6, "LC-ωPBE-D3(BJ)": 70.8}, {"member": "Si(CH₃)₂(OH)–OSiH₃", "note": "Associative. Its zero leaves out the coming together of HF and HF from a dilute bath, whose free energy is +4 kJ/mol by ωB97M-V at 1 mol/L, from three waters round each.", "ωB97M-V": 73.6, "PBE0-D3(BJ)": 80.1, "r²SCAN-D4": 71.7, "LC-ωPBE-D3(BJ)": 78.5, "ωB97M-V in C-PCM": 80.5}, {"member": "Si(CH₃)₃–OSiH₃", "note": "Direct. Its zero leaves out the coming together of HF and HF from a dilute bath, whose free energy is +4 kJ/mol by ωB97M-V at 1 mol/L, from three waters round each.", "ωB97M-V": 88.3, "PBE0-D3(BJ)": 93.6, "r²SCAN-D4": 84.5, "LC-ωPBE-D3(BJ)": 91.9, "ωB97M-V in C-PCM": 100.8}]}, {"quantity": "the path's highest free energy above the separate reactants at 25 °C, in kJ/mol", "methods_and_checks": ["Each cluster is a free molecule, whose name gives the bond that breaks after a dash, or as atoms 1 and 2 of its SMILES, and one step's rate isn't a film's etch rate. The functionals' values are def2-TZVPD single points by PySCF 2.15.1, in SMD water unless another continuum is named, on B3LYP-D4's structures, which a learned potential proposed, and with B3LYP-D4's vibrations. Any CCSD(T) is Psi4 1.11's DLPNO, with MP2's correction to the basis limit and ωB97M-V's solvation. The separate reactants are the cluster alone, and the etchant with its waters, each at 1 mol/L but for water, which is pure. Every method's barrier is along the path whose top is the lowest found by ωB97M-V, though it may start from a minimum beside that path, and every method's highest free energy is on that same path, which needn't be the lowest by the other methods. These calculations missed their check against measurements. ωB97M-V's barriers are 13 kJ/mol (17%) off on average for molecules in water, and order 49 of 53 clearly different pairs rightly, but its differences are about as far off as the measured ones are large. Against films' etch rates it's 27 kJ/mol (30%) off for Si, Ge and their compounds, and 44 (54%) too low for metals' oxides. It orders only 24 of 35 clear pairs of films rightly, and wrongly makes nitride faster than silica in dilute HF, and Ge slower than Si in H₂O₂.", "The etchant's parts start together, and the cost of bringing them together from a dilute bath is left out."], "members": [{"member": "Si(OH)₃–OSiH₃", "ωB97M-V": 57.1, "PBE0-D3(BJ)": 60.8, "r²SCAN-D4": 51.8, "LC-ωPBE-D3(BJ)": 62.2, "CCSD(T)": 66.6, "ωB97M-V in C-PCM": 66.3}, {"member": "Si(CH₃)(OH)₂–OSiH₃", "ωB97M-V": 68.1, "PBE0-D3(BJ)": 72.2, "r²SCAN-D4": 66.6, "LC-ωPBE-D3(BJ)": 70.8}, {"member": "Si(CH₃)₂(OH)–OSiH₃", "ωB97M-V": 73.6, "PBE0-D3(BJ)": 80.1, "r²SCAN-D4": 71.7, "LC-ωPBE-D3(BJ)": 78.5, "ωB97M-V in C-PCM": 80.5}, {"member": "Si(CH₃)₃–OSiH₃", "ωB97M-V": 88.3, "PBE0-D3(BJ)": 93.6, "r²SCAN-D4": 84.5, "LC-ωPBE-D3(BJ)": 91.9, "ωB97M-V in C-PCM": 100.8}]}]}